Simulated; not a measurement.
{"formula": "LaRh4Cu", "space_group": "P-6m2", "property": "plasma frequency and Fermi velocity", "method": {"name": "r²SCAN", "program": "The DFT code and BoltzTraP2 26.3.1", "known_error": "In our tests on 28 metals, its plasma frequencies missed the measured ones by 13% in the median and were mostly too high, most of all in the magnets Fe and FeSn, at 1.7 and 2.6 times the measured."}, "notes": ["BoltzTraP2 interpolated the bands from 432 irreducible k-points. The sums over the Fermi surface are at 300 K, without spin–orbit coupling. The plasma frequency is Drude's, unscreened. All electrons are taken to have one mean free path λ, which isn't calculated. Correlations that make electrons heavier are left out."], "structure": {"cell": {"a": 5.278, "c": 4.207}, "sites": [["La", "1a", 0, 0, 0], ["Rh", "1c", "1/3", "2/3", 0], ["Rh", "3k", 0.501, 0.499, 0.5], ["Cu", "1e", "2/3", "1/3", 0]], "relaxed_in": "r²SCAN", "starting_structure": "a guess, made by putting other elements into another crystal's structure, and relaxing or resizing it with learned potentials"}, "values": {"plasma_frequency_eV": 4.13, "rms_fermi_velocity_1e5_m_per_s": 3.51, "resistivity_times_mean_free_path_1e-16_ohm_m2": 11.6, "lowest_plasma_frequency_eV": 2.97, "highest_plasma_frequency_eV": 4.6, "resistivity_times_mean_free_path_along_best_axis_1e-16_ohm_m2": 10.1, "resistivity_times_mean_free_path_along_worst_axis_1e-16_ohm_m2": 16.6}, "ground_state": {"method": "r²SCAN", "program": "dft", "energy_above_hull_meV_per_atom": 0, "magnetic_order": "none"}, "notes_on_the_results": {"notes": ["The plasma frequency is 4.60 eV in the ab plane and 2.97 along c, with a root mean square of 4.13. On their own k-mesh, these sums have 0.90 states per eV and atom at the Fermi level.", "The resistivity times λ is 10.1 × 10⁻¹⁶ Ω m² in the ab plane and 16.6 along c, with a harmonic mean of 11.6."]}, "run_times": {"this_property": ["r²SCAN single point with band energies, 4 runs (6 atoms, 640 k-points): from 17 s (bands at 72 k-points) to 38 s (bands at 320 k-points) on 4 vCPUs (AMD EPYC), summing to 1.8 min.", "r²SCAN single point with band energies (6 atoms, 640 k-points, bands at 432 k-points): 11 s on 16 vCPUs (Intel Xeon).", "BoltzTraP2, band interpolation and Boltzmann transport, 3 runs (6 atoms): from 5 s (7 bands, 189 irreducible k-points) to 8 s (7 bands, 432 irreducible k-points) on 4 vCPUs (AMD EPYC), summing to 19 s.", "Together these used 12 vCPU-minutes."]}}